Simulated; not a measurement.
{"formula": "Ba4Sb2SiS11", "space_group": "Cmc2_1", "property": "band gap", "method": {"name": "HSE06, without phonons or spin–orbit coupling, but for the values that name the coupling", "program": "dft", "known_error": "In our tests on 150 semiconductors to which it gave 1 to 4 eV, HSE06 missed the measured gap by 0.3 eV on average, and was up to about 1 eV too narrow in ionic ones."}, "notes": ["The change that spin–orbit coupling makes to the gap is from HSE06 made self-consistent with it.", "Coordinates of k are in the reciprocal axes of the conventional cell."], "values": {"band_gap_eV": 2.47, "gap_type": "indirect, but nearly direct", "valence_top_at": "Γ", "conduction_bottom_at": "zone-boundary point k = (0, 1, 0)", "least_direct_gap_eV": 2.48, "least_direct_gap_at": "Γ", "band_gap_with_spin_orbit_eV": 2.45, "least_direct_gap_with_spin_orbit_eV": 2.47}, "structure": {"cell": {"a": 9.096, "b": 24.619, "c": 8.381}, "sites": [["Ba", "8b", 0.2462, 0.0391, 0], ["Ba", "8b", 0.2479, 0.2906, 0.2609], ["Sb", "4a", 0, 0.1481, 0.3294], ["Sb", "4a", 0, 0.3565, 0.8244], ["Si", "4a", 0, 0.4207, 0.1677], ["S", "4a", 0, 0.024, 0.2773], ["S", "4a", 0, 0.0522, 0.6583], ["S", "4a", 0, 0.112, 0.8347], ["S", "4a", 0, 0.2325, 0.4834], ["S", "4a", 0, 0.271, 0.9639], ["S", "4a", 0, 0.3761, 0.3814], ["S", "4a", 0, 0.4966, 0.7394], ["S", "8b", 0.1853, 0.4014, 0.0228], ["S", "8b", 0.213, 0.1641, 0.155]], "relaxed_in": "r²SCAN+rVV10", "starting_structure": "a guess, made by putting other elements into another crystal's structure, and relaxing or resizing it with learned potentials"}, "ground_state": {"method": "r²SCAN+rVV10", "program": "dft", "energy_above_hull_meV_per_atom": 0, "band_gap_eV": 1.8, "band_gap_with_spin_orbit_eV": 1.79, "magnetic_order": "none"}, "notes_on_the_results": {"notes": ["At their nearest, the two edges' k-points lie 0.26 Å⁻¹ apart."]}, "run_times": {"this_property": ["HSE06 single point with band energies, 2 runs (36 atoms): 32 s (6 k-points, bands at 2 k-points) and 36 s (9 k-points, bands at 5 k-points) on 32 vCPUs (AMD EPYC).", "HSE06+SOC single point with band energies (36 atoms, 6 k-points, bands at 2 k-points): 6.1 min on 32 vCPUs (AMD EPYC).", "Together these used 3.9 vCPU-hours."]}}